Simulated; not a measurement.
{"material": "amorphous As₁₇Sb₁₃Se₅₅.₃Te₁₄.₇", "family": "chalcogenide glasses", "design": {"Ge": 0, "As": 17, "Sb": 13, "Si": 0, "Ga": 0, "chalcogens": {"Se": 79, "Te": 21}}, "nominal_atomic_percent": {"As": 17, "Sb": 13, "Se": 55.3, "Te": 14.7}, "method": "One small cell of this glass. Two learned potentials were used, both NEPs fitted to r²SCAN-D3. The second is the first, fitted further with 1,739 structures of Sb with S, Se or Te. The second quenched this cell from the melt, at the density of its own larger glasses. The first's quench, which is also among the runs, only gave the glass's own record its density. r²SCAN-D3 in the DFT code relaxed the atoms without spin, with the volume held, and HSE06 was run on the result. A gap lies between a cell's highest filled and lowest empty levels at Γ. The gap without tail states leaves about four orbitals per hundred atoms out of each band. The formation energy is from the elements' crystals, with no correction. The quench is many orders of magnitude faster than any real melt's, and the glass has no hydrogen or pores, so a deposited film may be denser or lighter. This composition may crystallise or unmix when it is really melted. The potentials' structures are approximate, which can leave the gaps a little too narrow, and the second's haven't been compared with measurements. No glass with Sb and without Ge was compared with measurements.", "check_against_measurements": "None of these values has been checked against measurements.", "atoms_in_the_cell": {"As": 13, "Sb": 11, "Se": 44, "Te": 11}, "shows_crystalline_order": false, "formation_energy_ev_per_atom": -0.053, "r2scan_gap_ev": null, "r2scan_gap_without_tail_states_ev": 1.417, "hse06_gap_ev": null, "hse06_gap_without_tail_states_ev": 1.857, "relaxation": {"converged": true, "largest_force_left_ev_per_angstrom": 0.052}, "structure_from_the_learned_potential": {"cubic_cell_side_angstrom": 13.449, "positions_angstrom": {"As": [[6.039, 2.547, 1.942], [1.692, 8.161, 6.731], [12.858, 12.24, 11.787], [4.275, 3.685, 8.805], [7.137, 2.56, 12.303], [0.718, 13.159, 1.703], [2.855, 8.197, 12.117], [12.647, 0.557, 4.942], [0.841, 11.51, 8.949], [2.93, 11.828, 5.955], [11.151, 10.438, 11.197], [7.918, 9.669, 9.233], [8.468, 6.11, 8.463]], "Sb": [[9.003, 13.127, 9.205], [13.027, 9.663, 1.004], [9.213, 0.93, 3.588], [5.859, 1.503, 5.447], [12.472, 5.8, 7.856], [12.81, 1.541, 8.557], [9.762, 10.942, 5.822], [10.487, 3.497, 11.753], [12.087, 4.863, 2.324], [13.125, 6.222, 12.513], [4.68, 0.29, 10.39]], "Se": [[11.544, 8.954, 5.785], [11.16, 12.305, 3.916], [1.651, 0.303, 9.093], [5.91, 9.38, 10.554], [12.984, 3.777, 0.127], [10.592, 7.751, 4.019], [5.147, 10.276, 3.615], [2.666, 0.451, 4.64], [7.698, 8.153, 7.357], [3.714, 9.142, 7.683], [2.198, 5.888, 12.001], [7.764, 12.637, 2.117], [3.059, 10.585, 9.409], [6.244, 2.568, 7.879], [9.214, 5.196, 6.36], [0.086, 7.019, 1.586], [11.224, 2.533, 5.25], [9.115, 11.665, 11.411], [2.941, 6.094, 6.434], [8.024, 0.105, 5.76], [3.313, 12.659, 12.387], [0.694, 9.333, 12.081], [9.162, 2.24, 0.146], [10.942, 11.87, 7.984], [5.191, 5.866, 9.429], [10.761, 9.291, 13.287], [7.05, 11.642, 8.179], [8.306, 3.163, 10.255], [0.515, 7.743, 8.76], [9.781, 5.916, 12.681], [12.047, 12.725, 0.546], [13.243, 1.605, 2.861], [5.672, 0.193, 2.485], [0.626, 11.415, 6.528], [9.726, 5.716, 1.548], [6.927, 7.062, 4.186], [3.81, 2.981, 2.749], [7.258, 3.204, 3.962], [2.815, 10.489, 3.969], [4.134, 2.762, 11.026], [10.591, 6.754, 9.461], [11.729, 0.725, 10.848], [6.75, 0.22, 11.994], [3.237, 8.511, 1.075]], "Te": [[0.245, 4.001, 9.672], [2.042, 2.249, 6.396], [6.29, 6.092, 1.845], [1.168, 4.682, 5.32], [7.243, 8.047, 12.272], [8.407, 8.977, 3.387], [5.689, 5.777, 11.999], [3.643, 5.511, 2.312], [1.896, 1.109, 13.214], [9.936, 2.976, 7.499], [5.151, 10.196, 1.085]]}}, "structure_relaxed_by_dft": {"cubic_cell_side_angstrom": 13.449, "positions_angstrom": {"As": [[6.375, 3.093, 2.237], [2.037, 7.94, 6.62], [12.734, 12.238, 11.233], [4.005, 3.539, 8.65], [6.88, 2.076, 12.76], [0.648, 13.278, 1.321], [3.331, 7.588, 11.888], [12.556, 0.446, 4.746], [0.938, 11.627, 8.539], [3.044, 12.251, 5.565], [10.973, 10.377, 10.895], [7.866, 9.571, 9.371], [8.743, 6.115, 8.799]], "Sb": [[8.522, 13.114, 9.493], [12.73, 9.812, 0.831], [9.128, 1.154, 3.942], [5.737, 1.69, 5.501], [12.468, 6.142, 7.756], [12.216, 1.634, 8.307], [9.662, 10.893, 6.138], [10.092, 3.552, 12.019], [12.584, 4.579, 2.328], [13.144, 6.603, 12.53], [4.21, 0.133, 10.196]], "Se": [[11.564, 9.124, 6.402], [10.815, 12.237, 4.071], [1.644, 0.454, 8.663], [6.043, 9.347, 10.939], [12.784, 3.661, 13.409], [11.282, 7.978, 4.303], [5.163, 9.951, 3.638], [2.407, 0.735, 4.285], [7.586, 7.931, 7.611], [3.88, 9.365, 7.405], [2.06, 5.574, 12.292], [7.58, 12.686, 1.972], [2.975, 10.388, 9.285], [6.064, 2.391, 8.033], [9.534, 4.912, 6.839], [13.389, 6.995, 1.646], [11.141, 2.364, 5.167], [9.046, 11.633, 11.54], [3.571, 6.101, 6.088], [7.818, 0.101, 5.896], [3.002, 12.69, 12.331], [0.605, 9.196, 12.158], [9.135, 1.738, 0.159], [10.764, 12.095, 8.129], [4.767, 5.784, 9.247], [10.514, 9.261, 13.09], [6.849, 11.422, 8.259], [7.587, 3.527, 10.998], [1.019, 7.537, 8.754], [9.708, 5.681, 0.125], [12.094, 12.41, 0.111], [12.667, 1.34, 2.503], [5.702, 0.686, 2.401], [0.934, 11.212, 6.191], [9.983, 4.881, 2.298], [7.347, 7.463, 4.419], [4.19, 3.44, 3.016], [7.474, 3.398, 4.443], [3.011, 10.93, 3.546], [3.876, 2.632, 10.895], [10.877, 6.88, 9.707], [11.507, 0.848, 10.741], [6.537, 13.396, 11.644], [3.775, 8.481, 0.608]], "Te": [[0.308, 3.933, 9.025], [1.609, 2.474, 6.192], [6.764, 6.299, 2.17], [1.591, 4.922, 4.874], [7.367, 7.494, 12.051], [9.162, 8.887, 3.299], [5.236, 5.665, 11.791], [4.075, 6.12, 1.902], [1.629, 1.383, 12.945], [9.594, 2.895, 8.431], [6.199, 10.598, 1.404]]}}, "notes_on_the_results": {"why_null": "Values of r2scan_gap_ev and hse06_gap_ev that aren't known to be sound are left out."}, "run_times": ["the first learned potential's quench at 0.5 K/ps in LAMMPS, 4 melts to a run, 4 runs (400 to 401 atoms): 4,796 to 5,018 s each on 4 vCPUs (AMD EPYC).", "the second learned potential's quench at 0.5 K/ps in LAMMPS, 16 melts to a run: 8,351 s on 16 vCPUs (AMD EPYC).", "the second learned potential's quench of small cells in LAMMPS, 6 cells to a run: 106 s on 8 vCPUs (AMD EPYC).", "r²SCAN-D3 relaxation of the atoms in the DFT code, 6 cells to a run: 330 s on 16 vCPUs (AMD EPYC).", "HSE06 single point, 6 cells to a run: 201 s on 16 vCPUs (AMD EPYC).", "r²SCAN-D3 single point, 6 cells to a run: 140 s on 16 vCPUs (Intel Xeon)."]}